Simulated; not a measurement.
{"title": "Diffusion of Al through Ta₂N, as an interstitial", "series": ["Al in conducting nitrides, between the sites", "Guests in Ta₂N, between the sites"], "method": "Plane-wave PAW DFT in our DFT code, in a neutral periodic cell of the ideal crystal, of fixed size, at 0 K, with no zero-point energy or spin–orbit coupling. The learned potential PET-OMat-S 1.0 proposed starting structures, and gives none of the values. r²SCAN relaxed them with quicker settings: a 2×2×2 k-mesh, a smearing of 0.2 eV, coarser grids, larger cores for a host's late metals, and plane waves that fade out around 390 eV. r²SCAN's energies are single points at those structures, on a 6×6×6 mesh (interpolated from a coarser one) with that cutoff at 510 eV and a search for lower electronic and magnetic states, and are extrapolated from a smearing of 0.1 eV to none. PBEsol, RPBE and optB86b-vdW gave single points on the coarse mesh, with spin only where r²SCAN has moments and with those structures stretched to each one's own lattice, and take r²SCAN's correction for the mesh. HSE06 did likewise at r²SCAN's lattice, for r²SCAN's lowest form and highest saddle alone, though a hybrid on so coarse a mesh is unreliable in a conductor. Tantalum has 13 valence electrons.", "search": "The potential found 20 forms and tried 87 paths between them. r²SCAN then made 22 relaxations, screened the saddles that could matter by single points, and made 8 climbing-image elastic bands, from bent starts. No saddle's vibrations were calculated. The search lets the guest push out a host atom that stays near, but adds no other defect to the ideal crystal. This is diffusion through the perfect lattice, while in a real film grain boundaries are often much faster.", "definitions": "The migration barrier is the highest saddle of the lowest path found on which the guest can travel without end, over the defect's lowest form. The highest saddle over the guest's own element is the solution energy plus the barrier. The guest comes from face-centred cubic Al. A relaxation volume is by how much the defect would swell the crystal at a fixed shape (which the bulk modulus also assumes), and directions are on the conventional cell's three axes.", "known_errors": "Interstitials' barriers in compounds haven't been checked against measurements. In tests, a final mesh 1.6 times as dense moved 9 barriers by 0.01 eV on average (0.4% of their size, and 0.03 eV at most), and 21 vacancies' formation energies by 0.03 eV on average (1.4% of their size, and 0.13 eV at most). Cells of twice the size moved 14 barriers by 0.09 eV on average (3.0% of their size, and 0.39 eV at most), and 12 vacancies' formation energies by 0.07 eV on average (2.3% of their size, and 0.29 eV at most). VASP in our DFT code's place moved 7 barriers by 0.01 eV on average (0.3% of their size, and 0.02 eV at most), and 4 vacancies' formation energies by 0.01 eV on average (0.3% of their size, and 0.02 eV at most). The search can miss a lower path or form. Of 53 routes that a test searched again, twice as hard and with other potentials, 4 ended with a saddle or a resting form over 0.1 eV lower, and 2 with one that much higher, by up to 23% of the barrier. ", "host": {"name": "Ta₂N", "structure": "ε-Fe₂N type, a hexagonal metal with half its octahedral holes filled", "space_group": "P-31m (162)", "r²SCAN lattice constants, Å": [5.29, 5.29, 4.931], "r²SCAN bulk modulus, GPa": 298, "supercell": "108 sites, at least 11.67 Å from their images", "formation energy, eV per atom": {"r²SCAN": -1.03, "PBEsol": -1.06, "RPBE": -0.78, "optB86b-vdW": -1.03}, "r²SCAN mean Bader charges, e": {"Ta": 0.93, "N": -1.86}, "r²SCAN chemical potentials, in eV from the pure elements'": {"Ta-rich": {"Ta": 0.0, "N": -3.09}, "N-rich": {"Ta": -1.54, "N": 0.0}}}, "values": {"migration barrier, eV": {"r²SCAN": 1.77, "PBEsol": 1.56, "RPBE": 1.57, "optB86b-vdW": 1.55, "HSE06": 1.93}, "solution energy, eV": {"r²SCAN": 6.21, "PBEsol": 6.27, "RPBE": 6.06, "optB86b-vdW": 6.03}, "highest saddle over the guest's own element, eV": {"r²SCAN": 7.97, "PBEsol": 7.83, "RPBE": 7.63, "optB86b-vdW": 7.57}, "directions": "That barrier is for travel within the (0 0 1) plane or any equivalent.", "migration barrier in all three dimensions, eV": {"r²SCAN": 2.37, "PBEsol": 2.26, "RPBE": 2.17, "optB86b-vdW": 2.24}, "with the guest never resting on a host atom's site": {"lowest such form over the lowest of all, eV": {"r²SCAN": 0.25, "PBEsol": 0.11, "RPBE": 0.16, "optB86b-vdW": 0.14}, "migration barrier from that form, eV": {"r²SCAN": 1.52, "PBEsol": 1.44, "RPBE": 1.41, "optB86b-vdW": 1.4}}, "agreement": "r²SCAN, PBEsol, RPBE and optB86b-vdW put the migration barrier from 1.55 to 1.77 eV, a spread of 12% of r²SCAN's value."}, "rates": {"about": "Each is log₁₀ of a rate in s⁻¹, as ν exp(−E/kT) with that functional's energy. ν is 5.3 THz, the frequency in a sine-shaped well of the limiting hop's r²SCAN height, length and mass. That leaves out the entropy and the number of equivalent hops, which can add two or more decades, and an error of 0.1 eV is 0.75 decades at 400 °C.", "one interstitial's passages over the highest saddle": {"100 °C": {"r²SCAN": -11.2, "PBEsol": -8.3, "RPBE": -8.5, "optB86b-vdW": -8.2}, "400 °C": {"r²SCAN": -0.5, "PBEsol": 1.1, "RPBE": 1.0, "optB86b-vdW": 1.1}, "800 °C": {"r²SCAN": 4.4, "PBEsol": 5.4, "RPBE": 5.4, "optB86b-vdW": 5.5}}}, "the lowest form, in r²SCAN": {"form": "The guest is on a site of N, 0.28 Å from its centre. An atom of N (2.7 Å from the guest) lies off the sites, 2.17 Å from an atom of Ta.", "guest's nearest atoms' distances, Å": {"Ta": [2.37, 2.37, 2.37, 2.45, 2.45, 2.45], "N": [2.72]}, "guest's Bader charge, e": 0.72, "guest's Bader volume, Å³": 9.2, "guest's moment, μB": 0.0, "relaxation volume, Å³": 18.3, "atoms around the guest (x y z from it, Å)": "Ta -1.21 -1.67 -1.17; Ta -0.84 1.88 -1.17; Ta 2.05 -0.21 -1.17; Ta 0.83 1.68 1.58; Ta 1.04 -1.56 1.58; Ta -1.87 -0.12 1.58; N 0.00 0.00 2.72; N 2.72 -1.59 0.29; N 0.02 3.15 0.29; N -2.74 -1.56 0.29"}, "the highest saddle, in r²SCAN": {"on a hop in which": "the guest moves 3.05 Å", "guest's nearest atoms' distances, Å": {"Ta": [2.23, 2.23, 2.63, 2.63, 2.63, 2.63], "N": [2.72, 2.72]}, "guest's Bader charge, e": 0.65, "guest's Bader volume, Å³": 9.6, "guest's moment, μB": 0.0, "relaxation volume, Å³": 16.1, "atoms around the guest (x y z from it, Å)": "Ta 0.68 -1.18 1.77; Ta -0.68 1.18 -1.77; Ta 2.18 -0.79 -1.24; Ta -0.40 -2.28 -1.24; Ta 0.40 2.29 1.24; Ta -2.18 0.79 1.24; N 1.36 -2.36 0.02; N -1.36 2.36 -0.02; N 1.35 0.73 2.58; N -1.31 -0.80 2.58; N 1.31 0.81 -2.58; N -1.35 -0.73 -2.58; Ta -2.15 -2.25 1.24; Ta 3.02 0.73 1.24; Ta 2.15 2.25 -1.24; Ta -3.02 -0.73 -1.24"}, "path": {"about": "Energies here are r²SCAN's with the quicker settings, over form A, which is the lowest with the final ones. These hops can be repeated without end, and each round advances the guest by 2.65 Å along [1 0 0] on average.", "forms": {"A": {"energy, eV": 0.0, "form": "The guest is on a site of N, 0.28 Å from its centre. An atom of N (2.7 Å from the guest) lies off the sites, 2.17 Å from an atom of Ta."}, "B": {"energy, eV": 0.33, "form": "The guest lies off the sites, 2.14 Å from the nearest."}}, "hops": [{"from": "B", "to": "B", "in which": "the guest moves 3.05 Å", "top, eV": 1.79}]}, "run_times": ["r²SCAN relaxation of the perfect supercell, in our DFT code (108 atoms): 62 s on 16 vCPUs (AMD EPYC).", "r²SCAN single points at the full cutoff, on the fine mesh with a search for lower electronic states, and on the coarse mesh, in our DFT code, 5 runs (108 to 109 atoms): 356 to 1,359 s each on 32 vCPUs (AMD EPYC, Intel Xeon).", "single points in PBEsol, RPBE, optB86b-vdW, in our DFT code, 2 runs (108 to 109 atoms): 112 to 830 s each on 8 vCPUs (AMD EPYC).", "relaxations of a reference crystal or molecule in each functional, in our DFT code, 8 runs (1 to 9 atoms): 4 to 60 s each on 8 vCPUs (AMD EPYC).", "a search for forms and paths with the learned potential PET-OMat-S 1.0, which only proposes structures (109 atoms): 1,641 s on 8 vCPUs (AMD EPYC).", "a stretch of the search for the lowest path, which is many r²SCAN relaxations and elastic bands, in our DFT code, 3 runs (109 atoms): 1,220 to 3,309 s each on 16 vCPUs (AMD EPYC, Intel Xeon).", "single points in HSE06, in our DFT code (109 atoms): 51 s on one H200."]}